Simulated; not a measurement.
{"material": "P2₁/m MoTe₂(001) on Fm-3m PrN(100)", "family": "metals on semiconductors and insulators", "design": {"substrate": "PrN", "film": "MoTe2 P2_1/m", "fit": 1}, "method": "One abrupt interface between two stoichiometric slabs in vacuum, at 0 K, with the film strained to the substrate. Indices are on the axes of each space group's standard setting. Each crystal was relaxed beforehand in r²SCAN+rVV10 in VASP. The learned potential PET-MAD ranked its faces and endings, and with D3 chose the arrangement, and but for magnetic metals and some other magnets set the film's thinning and inner displacements and each slab's far face, which DFT holds as they are. r²SCAN+rVV10 in our DFT code (PAW, 480 eV, dipole correction) relaxed up to 6 Å on each side of the interface, and the same atoms of each slab alone, for up to three pairs of endings. The values are those of the pair with the highest work of separation less the cost of its two cuts, which is the potential's less what the bare slabs gain in DFT. Band edges are those of the unstrained bulk crystals in HSE06, plus any spin–orbit shift from r²SCAN in VASP, lined up by the atoms' potentials in each slab's middle, and followed to the interface along any field there.", "check_against_measurements": {"summary": "The barriers were compared with published measurements on 249 pairs, whatever face was measured and with a pair's two barriers related by its measured gap, and were 0.45 eV off for electrons and 0.53 for holes (root mean square), with the largest misses on wide gaps. Their differences between two substrates under one metal beat predicting none, though for electrons only narrowly without the gaps of over 5 eV, but those between two metals on one substrate didn't: they were 0.44 eV off against 0.38, though 70% of those measured at 0.2 eV or more had the right sign. The works were compared with those of 62 pairs, mostly from liquid drops on ceramics or glass and then raised by 28% (the median by which the solid metals' calculated surface energies exceed their liquids' measured surface tensions), and were 0.76 J/m² too high on average, most of all on nitrides, SiC and diamond, and their differences were worse than predicting none (1.04 against 0.54 J/m²). The dipole is unchecked. Where two metals' barriers were calculated to differ by 0.65 eV or more, the measured difference was typically a third of that, so a ranking of metals is the calculation's, and may not hold in real contacts. The 25 electron barriers that were calculated at 0.6 eV or less, with 1.5 eV or more for holes, were 0.5 eV too low on average. About a fifth of the library was added after this comparison: most of its magnets, ordered alloys and semimetals, every crystal of over 24 atoms, and those with Pr, Nd or a noble gas. Eleven electron barriers with those metals, seven of them Cr's, were then 0.77 eV off, or 0.43 without Cr on BN, which was 2.2 eV too low. Three more were stopped unfinished.", "properties": {"electron barrier": {"bar": "missed, with an error in a change of substrate of 0.63 eV, against a bar of 0.40 and 1.31 for predicting no change", "least_change_taken_as_resolved": "0.65 eV"}, "hole barrier": {"bar": "missed, with an error in a change of substrate of 0.80 eV, against a bar of 0.40 and 1.71 for predicting no change", "least_change_taken_as_resolved": "0.8 eV"}}, "failed": {"a barrier's change between two metals on one substrate": "an error of 0.44 eV, against a bar of 0.40 and 0.38 for predicting no change", "work of separation": "an error in a change of 1.04 J/m², against a bar of 0.45 and 0.54 for predicting no change"}}, "known_limit": "Against measurements of liquid metals on crystals with a gap, this method's works of separation did worse than predicting no change. They are those of ideal, clean faces, and can be many times the measured ones, above all on diamond, SiC and nitrides.", "warnings": ["The 4f electrons of Pr are held in the core, as for a trivalent atom, by pslibrary's PAW files with an added f projector that was set by agreement with VASP.", "In real PrN, 4f levels can lie inside this gap, which may then be narrower, and neither code has them.", "Nothing tests whether the two crystals would react, or whether this interface could be grown. Other faces, endings or oxygen contents can give very different values."], "caution": "Some of these results are doubtful; see the notes after them.", "substrate": {"formula": "PrN", "space_group": "Fm-3m", "lattice_lengths_A": [5.202, 5.202, 5.202], "face": "(100)", "cells_in_the_ending": 1, "outer_planes_before_relaxing": "PrN, PrN at 2.6 Å", "hse06_gap_eV": 0.42, "r2scan_rvv10_gap_without_spin_orbit_coupling_eV": 0.06, "spin_orbit_coupling_included": true, "bare_ionisation_energy_eV": 3.54, "bare_electron_affinity_eV": 3.12}, "film": {"formula": "MoTe2", "space_group": "P2_1/m", "lattice_lengths_A": [6.331, 3.497, 14.167], "face": "(001)", "cells_in_the_ending": 1, "outer_planes_before_relaxing": "Te, Te at 0.6 Å, Mo₂ at 2.1 Å", "note": "The lattice lengths are the unstrained crystal's, and the bare levels the strained film's.", "bare_work_function_eV": 4.8}, "fit": "6 cells of MoTe₂(001) on 10 of PrN(100), with [1-10] along [011], in 135.3 Å² and 252 atoms; the film is strained by +3.0% and −1.1% in the plane and −1.6% along its normal", "values": {"electron_barrier_eV": 0.19, "hole_barrier_eV": 0.22, "work_of_separation_J_per_m2": 0.57, "shortest_distance_across_A": 3.31, "interface_dipole_eV": 1.48}, "standard_errors": {"interface_dipole_eV": 0.01, "shortest_distance_across_A": 0.01}, "definitions": {"electron_barrier_eV": "The substrate's conduction edge less the Fermi level.", "hole_barrier_eV": "The Fermi level less the substrate's valence edge.", "work_of_separation_J_per_m2": "The energy to part the interface into two relaxed slabs, with the film still strained.", "shortest_distance_across_A": "The shortest distance between an atom of the substrate and one of the film.", "interface_dipole_eV": "How far joining raises the film's levels against the substrate's, from where a common vacuum level puts them.", "standard_errors": "Rough allowances for tied endings, a field in a slab, charge in r²SCAN's bands or a semimetal's gap on the k-mesh. They aren't statistical, and leave out the method's own error."}, "search": ["the learned potential PET-MAD, with D3's dispersion, relaxed 32 placings of 2 pairs of endings, and has a work of separation of 0.91 J/m² for this one", "PrN ends, before relaxing and in one cell of its face, in PrN, PrN at 2.6 Å", "MoTe₂ ends, before relaxing and in one cell of its face, in Te, Te at 0.6 Å, Mo₂ at 2.1 Å", "the potential has no spin, and was given La in place of Pr"], "other_endings": ["in the same DFT with MoTe₂ ending in another arrangement of the same planes, which ranks 0.00 J/m² behind: electron barrier 0.19 eV, hole barrier 0.23 eV, dipole +1.45 eV and work of separation 0.57 J/m² (its joined cell's furthest atom, of N, moved 0.20 Å; less sure, for a field in a slab)", "another pair of endings ties with the first, in this ranking or in the potential's alone, so its values could have come first"], "bonding": "shortest distance across 3.31 Å (Te–Pr, the film's atom first); contacts within 1.17 times their covalent radii and 0.7 Å of both atoms' shortest: Te–Pr 8.9 per nm² at 3.31–3.97 Å", "structure": {"cell_A": [[-7.357, 0.0, 0.0], [-3.679, -18.393, 0.0], [0.0, 0.0, 48.0]], "symbols": "Pr N Pr N Pr N Pr N Pr N Pr N Pr N Pr N Pr N Pr N Pr N Pr N Pr N Pr N Pr N Pr N Pr N Pr N Pr N Pr N Pr N Pr N Pr N Pr N Pr N Pr N Pr N Pr N Pr N Pr N Pr N Pr N Pr N Pr N Pr N Pr N Pr N Pr N Pr N Pr N Pr N Pr N Pr N Pr N Pr N Pr N Pr N Pr N Pr N Pr N Pr N Pr N Pr N Pr N Pr N Pr N Pr N Pr N Pr N Pr N Pr N Pr N Pr N Pr N Pr N Pr N Pr N Pr N Pr N Pr N Pr N Pr N Pr N Pr N Pr N Pr N Pr N Pr N Pr N Pr N Pr N Pr N Pr N Pr N Pr N Pr N Pr N Pr N Pr N Pr N Te Te Mo Mo Te Te Te Te Mo Mo Te Te Te Te Mo Mo Te Te Te Te Mo Mo Te Te Te Te Mo Mo Te Te Te Te Mo Mo Te Te Te Te Mo Mo Te Te Te Te Mo Mo Te Te Te Te Mo Mo Te Te Te Te Mo Mo Te Te Te Te Mo Mo Te Te Te Te Mo Mo Te Te", "substrate_atoms": 180, "positions_from_the_learned_potential_A": [[-7.36, -14.71, 6.62], [-5.52, -12.88, 6.73], [-5.52, -12.88, 9.19], [-7.36, -14.71, 9.1], [-3.68, -11.04, 11.82], [-5.52, -12.88, 11.82], [-5.52, -12.88, 14.42], [-7.36, -11.04, 14.42], [-7.36, -14.71, 17.02], [-5.52, -12.88, 17.02], [-5.52, -12.88, 19.62], [-3.68, -14.71, 19.62], [-7.36, -14.71, 22.23], [-5.52, -12.88, 22.23], [-5.5, -12.87, 24.87], [-7.35, -14.7, 24.88], [-7.31, -14.68, 27.42], [-5.34, -12.96, 27.25], [-7.36, -11.03, 6.62], [-5.52, -9.2, 6.73], [-5.52, -9.2, 9.19], [-7.36, -11.03, 9.1], [-3.68, -7.36, 11.82], [-5.52, -9.2, 11.82], [-5.52, -9.2, 14.42], [-7.36, -7.36, 14.42], [-7.36, -11.04, 17.02], [-5.52, -9.2, 17.02], [-5.52, -9.2, 19.62], [-3.68, -11.04, 19.62], [-7.36, -11.04, 22.23], [-5.52, -9.2, 22.23], [-5.54, -9.2, 24.87], [-7.37, -11.03, 24.91], [-7.45, -10.95, 27.51], [-5.57, -9.21, 27.27], [-7.36, -7.36, 6.62], [-5.52, -5.53, 6.73], [-5.52, -5.52, 9.19], [-7.36, -7.35, 9.1], [-3.68, -3.68, 11.82], [-5.52, -5.52, 11.82], [-5.52, -5.52, 14.42], [-7.36, -3.68, 14.42], [-7.36, -7.36, 17.02], [-5.52, -5.52, 17.02], [-5.52, -5.52, 19.62], [-3.68, -7.36, 19.62], [-7.36, -7.36, 22.23], [-5.52, -5.52, 22.23], [-5.51, -5.52, 24.87], [-7.36, -7.36, 24.89], [-7.36, -7.32, 27.57], [-5.45, -5.52, 27.27], [-7.36, -3.68, 6.62], [-5.52, -1.85, 6.73], [-5.52, -1.84, 9.19], [-7.36, -3.68, 9.1], [-3.68, -0.0, 11.82], [-5.52, -1.84, 11.82], [-5.52, -1.84, 14.42], [-0.0, -0.0, 14.42], [-7.36, -3.68, 17.02], [-5.52, -1.84, 17.02], [-5.52, -1.84, 19.62], [-3.68, -3.68, 19.62], [-7.36, -3.68, 22.23], [-5.52, -1.84, 22.23], [-5.5, -1.84, 24.87], [-7.35, -3.67, 24.86], [-7.34, -3.68, 27.42], [-5.42, -1.87, 27.27], [-3.68, -14.71, 6.62], [-9.2, -12.88, 6.73], [-9.2, -12.88, 9.19], [-3.68, -14.71, 9.1], [-7.36, -11.04, 11.82], [-9.2, -12.88, 11.82], [-9.2, -12.88, 14.42], [-3.68, -11.04, 14.42], [-3.68, -14.71, 17.02], [-9.2, -12.88, 17.02], [-9.2, -12.88, 19.62], [-7.36, -14.71, 19.62], [-3.68, -14.71, 22.23], [-9.2, -12.88, 22.23], [-9.21, -12.87, 24.88], [-3.67, -14.72, 24.85], [-3.64, -14.73, 27.56], [-9.13, -12.88, 27.27], [-3.68, -11.03, 6.62], [-1.84, -9.2, 6.73], [-9.2, -9.2, 9.19], [-3.68, -11.03, 9.1], [-7.36, -7.36, 11.82], [-1.84, -9.2, 11.82], [-1.84, -9.2, 14.42], [-3.68, -7.36, 14.42], [-3.68, -11.04, 17.02], [-9.2, -9.2, 17.02], [-1.84, -9.2, 19.62], [-7.36, -11.04, 19.62], [-3.68, -11.04, 22.23], [-1.84, -9.2, 22.23], [-1.85, -9.19, 24.87], [-3.68, -11.03, 24.92], [-3.72, -11.08, 27.52], [-1.84, -9.19, 27.28], [-3.68, -7.36, 6.62], [-1.84, -5.53, 6.73], [-1.84, -5.52, 9.19], [-3.68, -7.35, 9.1], [-7.36, -3.68, 11.82], [-1.84, -5.52, 11.82], [-1.84, -5.52, 14.42], [-3.68, -3.68, 14.42], [-3.68, -7.36, 17.02], [-1.84, -5.52, 17.02], [-1.84, -5.52, 19.62], [-7.36, -7.36, 19.62], [-3.68, -7.36, 22.23], [-1.84, -5.52, 22.23], [-1.84, -5.52, 24.87], [-3.68, -7.37, 24.92], [-3.71, -7.4, 27.46], [-1.71, -5.48, 27.25], [-3.68, -3.68, 6.62], [-1.84, -1.85, 6.73], [-1.84, -1.84, 9.19], [-3.68, -3.68, 9.1], [-0.0, -0.0, 11.82], [-1.84, -1.84, 11.82], [-1.84, -1.84, 14.42], [-3.68, -0.0, 14.42], [-3.68, -3.68, 17.02], [-1.84, -1.84, 17.02], [-1.84, -1.84, 19.62], [-7.36, -3.68, 19.62], [-3.68, -3.68, 22.23], [-1.84, -1.84, 22.23], [-1.87, -1.85, 24.86], [-3.68, -3.69, 24.88], [-3.68, -3.68, 27.56], [-1.82, -1.84, 27.26], [-7.36, -18.39, 6.62], [-5.52, -16.56, 6.73], [-5.52, -16.55, 9.19], [-7.36, -18.39, 9.1], [-3.68, -14.71, 11.82], [-5.52, -16.55, 11.82], [-5.52, -16.55, 14.42], [-7.36, -14.71, 14.42], [-3.68, 0.0, 17.02], [-5.52, -16.55, 17.02], [-5.52, -16.55, 19.62], [-0.0, 0.0, 19.62], [-3.68, 0.0, 22.23], [-5.52, -16.55, 22.23], [-5.52, -16.55, 24.86], [-7.36, -18.38, 24.88], [-7.4, -18.38, 27.55], [-5.49, -16.56, 27.27], [-11.03, -18.39, 6.62], [-9.2, -16.56, 6.73], [-9.2, -16.55, 9.19], [-3.68, -18.39, 9.1], [-7.36, -14.71, 11.82], [-9.2, -16.55, 11.82], [-9.2, -16.55, 14.42], [-3.68, -14.71, 14.42], [0.0, 0.0, 17.02], [-9.2, -16.55, 17.02], [-9.2, -16.55, 19.62], [-3.68, 0.0, 19.62], [0.0, 0.0, 22.23], [-9.2, -16.55, 22.23], [-9.2, -16.56, 24.87], [-0.0, -0.0, 24.9], [-3.76, -18.39, 27.43], [-9.16, -16.56, 27.26], [-2.93, -1.83, 41.38], [-1.11, -4.89, 40.8], [-3.29, -3.7, 39.44], [-6.22, -4.14, 39.24], [-1.04, -2.95, 37.92], [-4.75, -2.94, 37.31], [-2.52, -4.23, 34.42], [-4.14, -1.14, 34.03], [-1.93, -2.25, 32.63], [-1.11, -5.16, 32.39], [-4.2, -3.12, 31.11], [-7.81, -3.17, 30.67], [-4.77, -4.89, 41.38], [-2.95, -7.95, 40.8], [-5.13, -6.77, 39.44], [-8.06, -7.2, 39.24], [-2.88, -6.02, 37.92], [-6.59, -6.0, 37.31], [-4.27, -7.34, 34.56], [-6.2, -4.26, 33.86], [-4.07, -5.57, 32.56], [-2.73, -7.98, 32.44], [-6.24, -6.26, 30.99], [-2.56, -6.18, 30.41], [-6.61, -7.96, 41.38], [-4.79, -11.02, 40.8], [-6.97, -9.83, 39.44], [-2.54, -10.27, 39.24], [-4.72, -9.09, 37.92], [-8.43, -9.07, 37.31], [-6.13, -10.38, 34.48], [-7.93, -7.31, 34.0], [-5.74, -8.48, 32.61], [-4.73, -11.23, 32.38], [-7.97, -9.23, 31.03], [-4.21, -9.27, 30.57], [-8.45, -11.02, 41.38], [-6.63, -14.08, 40.8], [-8.81, -12.9, 39.44], [-4.38, -13.34, 39.24], [-6.56, -12.15, 37.92], [-2.91, -12.13, 37.31], [-7.88, -13.43, 34.54], [-2.48, -10.38, 33.89], [-7.66, -11.59, 32.57], [-6.37, -14.08, 32.41], [-2.51, -12.34, 31.01], [-6.22, -12.29, 30.41], [-2.93, -14.09, 41.38], [-8.47, -17.15, 40.8], [-3.29, -15.96, 39.44], [-6.22, -16.4, 39.24], [-8.4, -15.22, 37.92], [-4.75, -15.2, 37.31], [-9.77, -16.47, 34.46], [-4.2, -13.41, 33.97], [-9.35, -14.55, 32.6], [-8.34, -17.38, 32.41], [-4.24, -15.36, 31.04], [-7.87, -15.44, 30.59], [-4.77, -17.15, 41.38], [-6.63, -1.82, 40.8], [-1.45, -0.63, 39.44], [-4.38, -1.07, 39.24], [-10.24, -18.28, 37.92], [-6.59, -18.26, 37.31], [-0.48, -1.14, 34.58], [-6.09, -16.48, 33.87], [-3.92, -17.72, 32.56], [-6.29, -1.81, 32.48], [-2.43, -0.1, 30.99], [-6.09, -0.08, 30.46]], "relaxed_positions_A": [[-7.36, -14.71, 6.62], [-5.52, -12.88, 6.73], [-5.52, -12.88, 9.19], [-7.36, -14.71, 9.1], [-3.68, -11.04, 11.82], [-5.52, -12.88, 11.82], [-5.52, -12.88, 14.42], [-7.36, -11.04, 14.42], [-7.36, -14.71, 17.02], [-5.52, -12.88, 17.02], [-5.52, -12.88, 19.62], [-3.68, -14.71, 19.62], [-7.36, -14.71, 22.23], [-5.52, -12.88, 22.23], [-5.51, -12.87, 24.84], [-7.35, -14.71, 24.86], [-7.34, -14.69, 27.35], [-5.43, -12.92, 27.24], [-7.36, -11.03, 6.62], [-5.52, -9.2, 6.73], [-5.52, -9.2, 9.19], [-7.36, -11.03, 9.1], [-3.68, -7.36, 11.82], [-5.52, -9.2, 11.82], [-5.52, -9.2, 14.42], [-7.36, -7.36, 14.42], [-7.36, -11.04, 17.02], [-5.52, -9.2, 17.02], [-5.52, -9.2, 19.62], [-3.68, -11.04, 19.62], [-7.36, -11.04, 22.23], [-5.52, -9.2, 22.23], [-5.53, -9.2, 24.85], [-7.36, -11.03, 24.88], [-7.41, -10.99, 27.43], [-5.53, -9.2, 27.25], [-7.36, -7.36, 6.62], [-5.52, -5.53, 6.73], [-5.52, -5.52, 9.19], [-7.36, -7.35, 9.1], [-3.68, -3.68, 11.82], [-5.52, -5.52, 11.82], [-5.52, -5.52, 14.42], [-7.36, -3.68, 14.42], [-7.36, -7.36, 17.02], [-5.52, -5.52, 17.02], [-5.52, -5.52, 19.62], [-3.68, -7.36, 19.62], [-7.36, -7.36, 22.23], [-5.52, -5.52, 22.23], [-5.51, -5.52, 24.84], [-7.36, -7.36, 24.88], [-7.37, -7.34, 27.45], [-5.47, -5.52, 27.24], [-7.36, -3.68, 6.62], [-5.52, -1.85, 6.73], [-5.52, -1.84, 9.19], [-7.36, -3.68, 9.1], [-3.68, 0.0, 11.82], [-5.52, -1.84, 11.82], [-5.52, -1.84, 14.42], [0.0, 0.0, 14.42], [-7.36, -3.68, 17.02], [-5.52, -1.84, 17.02], [-5.52, -1.84, 19.62], [-3.68, -3.68, 19.62], [-7.36, -3.68, 22.23], [-5.52, -1.84, 22.23], [-5.51, -1.83, 24.84], [-7.35, -3.68, 24.84], [-7.35, -3.68, 27.34], [-5.47, -1.86, 27.24], [-3.68, -14.71, 6.62], [-9.2, -12.88, 6.73], [-9.2, -12.88, 9.19], [-3.68, -14.71, 9.1], [-7.36, -11.04, 11.82], [-9.2, -12.88, 11.82], [-9.2, -12.88, 14.42], [-3.68, -11.04, 14.42], [-3.68, -14.71, 17.02], [-9.2, -12.88, 17.02], [-9.2, -12.88, 19.62], [-7.36, -14.71, 19.62], [-3.68, -14.71, 22.23], [-9.2, -12.88, 22.23], [-9.2, -12.87, 24.84], [-3.67, -14.72, 24.85], [-3.67, -14.73, 27.45], [-9.15, -12.88, 27.25], [-3.68, -11.03, 6.62], [-1.84, -9.2, 6.73], [-9.2, -9.2, 9.19], [-3.68, -11.03, 9.1], [-7.36, -7.36, 11.82], [-1.84, -9.2, 11.82], [-1.84, -9.2, 14.42], [-3.68, -7.36, 14.42], [-3.68, -11.04, 17.02], [-9.2, -9.2, 17.02], [-1.84, -9.2, 19.62], [-7.36, -11.04, 19.62], [-3.68, -11.04, 22.23], [-1.84, -9.2, 22.23], [-1.84, -9.19, 24.85], [-3.68, -11.04, 24.89], [-3.7, -11.06, 27.42], [-1.81, -9.2, 27.26], [-3.68, -7.36, 6.62], [-1.84, -5.53, 6.73], [-1.84, -5.52, 9.19], [-3.68, -7.35, 9.1], [-7.36, -3.68, 11.82], [-1.84, -5.52, 11.82], [-1.84, -5.52, 14.42], [-3.68, -3.68, 14.42], [-3.68, -7.36, 17.02], [-1.84, -5.52, 17.02], [-1.84, -5.52, 19.62], [-7.36, -7.36, 19.62], [-3.68, -7.36, 22.23], [-1.84, -5.52, 22.23], [-1.84, -5.52, 24.84], [-3.68, -7.36, 24.89], [-3.71, -7.37, 27.4], [-1.77, -5.49, 27.24], [-3.68, -3.68, 6.62], [-1.84, -1.85, 6.73], [-1.84, -1.84, 9.19], [-3.68, -3.68, 9.1], [0.0, 0.0, 11.82], [-1.84, -1.84, 11.82], [-1.84, -1.84, 14.42], [-3.68, 0.0, 14.42], [-3.68, -3.68, 17.02], [-1.84, -1.84, 17.02], [-1.84, -1.84, 19.62], [-7.36, -3.68, 19.62], [-3.68, -3.68, 22.23], [-1.84, -1.84, 22.23], [-1.86, -1.84, 24.83], [-3.68, -3.68, 24.85], [-3.68, -3.66, 27.45], [-1.82, -1.83, 27.23], [-7.36, -18.39, 6.62], [-5.52, -16.56, 6.73], [-5.52, -16.55, 9.19], [-7.36, -18.39, 9.1], [-3.68, -14.71, 11.82], [-5.52, -16.55, 11.82], [-5.52, -16.55, 14.42], [-7.36, -14.71, 14.42], [-3.68, 0.0, 17.02], [-5.52, -16.55, 17.02], [-5.52, -16.55, 19.62], [0.0, 0.0, 19.62], [-3.68, 0.0, 22.23], [-5.52, -16.55, 22.23], [-5.52, -16.55, 24.83], [-7.36, -18.39, 24.86], [-7.38, -18.39, 27.44], [-5.49, -16.56, 27.24], [-11.03, -18.39, 6.62], [-9.2, -16.56, 6.73], [-9.2, -16.55, 9.19], [-3.68, -18.39, 9.1], [-7.36, -14.71, 11.82], [-9.2, -16.55, 11.82], [-9.2, -16.55, 14.42], [-3.68, -14.71, 14.42], [0.0, 0.0, 17.02], [-9.2, -16.55, 17.02], [-9.2, -16.55, 19.62], [-3.68, 0.0, 19.62], [0.0, 0.0, 22.23], [-9.2, -16.55, 22.23], [-9.2, -16.55, 24.84], [-0.0, 0.0, 24.86], [-3.73, -18.4, 27.38], [-9.17, -16.57, 27.24], [-3.21, -1.72, 41.57], [-1.4, -4.78, 41.0], [-3.58, -3.59, 39.64], [-6.51, -4.03, 39.44], [-1.33, -2.84, 38.12], [-5.04, -2.83, 37.5], [-2.51, -4.22, 34.56], [-4.3, -1.17, 33.97], [-2.12, -2.37, 32.63], [-1.07, -5.03, 32.44], [-4.38, -3.16, 31.06], [-8.01, -3.16, 30.55], [-5.05, -4.78, 41.57], [-3.24, -7.84, 41.0], [-5.42, -6.66, 39.64], [-8.35, -7.09, 39.44], [-3.17, -5.91, 38.12], [-6.87, -5.89, 37.5], [-4.34, -7.27, 34.63], [-6.16, -4.23, 33.97], [-3.98, -5.47, 32.65], [-2.86, -8.04, 32.51], [-6.24, -6.24, 31.09], [-2.5, -6.25, 30.52], [-6.89, -7.85, 41.57], [-5.08, -10.91, 41.0], [-7.26, -9.72, 39.64], [-2.83, -10.16, 39.44], [-5.01, -8.98, 38.12], [-8.71, -8.96, 37.5], [-6.18, -10.36, 34.63], [-7.97, -7.29, 34.02], [-5.78, -8.49, 32.7], [-4.75, -11.13, 32.48], [-8.05, -9.26, 31.14], [-4.3, -9.26, 30.58], [-8.73, -10.91, 41.57], [-6.92, -13.97, 41.0], [-9.1, -12.79, 39.64], [-4.67, -13.23, 39.44], [-6.85, -12.04, 38.12], [-3.2, -12.02, 37.5], [-8.02, -13.44, 34.61], [-2.47, -10.36, 34.03], [-7.65, -11.57, 32.7], [-6.57, -14.17, 32.46], [-2.57, -12.31, 31.13], [-6.22, -12.3, 30.54], [-3.21, -13.98, 41.57], [-8.76, -17.04, 41.0], [-3.58, -15.85, 39.64], [-6.51, -16.29, 39.44], [-8.68, -15.11, 38.12], [-5.04, -15.09, 37.5], [-9.86, -16.5, 34.57], [-4.31, -13.43, 34.0], [-9.47, -14.62, 32.66], [-8.41, -17.27, 32.43], [-4.38, -15.36, 31.07], [-8.02, -15.39, 30.55], [-5.05, -17.04, 41.57], [-6.92, -1.71, 41.0], [-1.74, -0.52, 39.64], [-4.67, -0.96, 39.44], [-10.52, -18.17, 38.12], [-6.87, -18.15, 37.5], [-0.66, -1.15, 34.55], [-6.14, -16.5, 33.96], [-3.95, -17.67, 32.61], [-6.55, -1.92, 32.43], [-2.54, -0.07, 31.05], [-6.15, -0.09, 30.51]], "largest_force_eV_per_A": 0.062}, "notes_on_the_results": {"warnings": ["The slab of PrN carries a field, by which its levels are put 0.18 eV higher at the interface than in its middle. The values are less sure for that.", "r²SCAN all but closes PrN's gap, so its edges are less sure.", "MoTe₂ has few states at its Fermi level, which its faces, strain or doping can therefore move, and it's calculated without spin–orbit coupling."]}, "run_times": ["structure search with the learned potential PET-MAD and D3 (252 atoms): 241 s on 16 vCPUs (AMD EPYC).", "r²SCAN+rVV10 potentials and edges of a bulk crystal in our DFT code (2 atoms): 4 s on 16 vCPUs (AMD EPYC).", "HSE06 band edges of a bulk crystal in our DFT code (2 atoms): 28 s on 16 vCPUs (AMD EPYC).", "r²SCAN+rVV10 relaxation of a slab in our DFT code, 5 runs (72 to 252 atoms): 116 to 3,497 s each on 16 vCPUs (AMD EPYC).", "r²SCAN+rVV10 single point of a slab in our DFT code, 2 runs (252 atoms): 651 to 919 s each on 60 vCPUs (AMD EPYC).", "r²SCAN+rVV10 single point of a slab in our DFT code, 3 runs (72 to 180 atoms): 115 to 491 s each on 16 vCPUs (AMD EPYC, Intel Xeon)."]}